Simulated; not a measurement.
{"material": "amorphous Ge₂₈Si₁₀Ga₅Te₂₉.₁S₂₇.₉", "family": "chalcogenide glasses", "design": {"Ge": 28, "As": 0, "Sb": 0, "Si": 10, "Ga": 5, "chalcogens": {"Te": 51, "S": 49}}, "nominal_atomic_percent": {"Ge": 28, "Si": 10, "Ga": 5, "Te": 29.07, "S": 27.93}, "method": "One small cell of this glass, which a learned potential quenched from the melt. r²SCAN-D3 in the DFT code relaxed the atoms without spin, in a cell whose volume the potential had set, and HSE06 was run on the result. A gap lies between a cell's highest filled and lowest empty levels at Γ. The gap without tail states leaves about four orbitals per hundred atoms out of each band. The formation energy is from the elements' crystals, with no correction. The quench is many orders of magnitude faster than any real melt's, and the glass has no hydrogen or pores, so a deposited film may be denser or lighter. This composition may crystallise or unmix when it is really melted. In tests r²SCAN-D3 lowered the potential's resting cells by 20 to 75 meV/atom, so the potential's structures are approximate.", "check_against_measurements": "None of these values has been checked against measurements.", "atoms_in_the_cell": {"Ga": 4, "Ge": 22, "S": 22, "Si": 8, "Te": 23}, "shows_crystalline_order": false, "formation_energy_ev_per_atom": -0.213, "r2scan_gap_ev": 0.954, "r2scan_gap_without_tail_states_ev": 1.598, "hse06_gap_ev": 1.318, "hse06_gap_without_tail_states_ev": 2.007, "relaxation": {"converged": true, "steps": 40, "energy_change_ev": -2.802, "largest_force_left_ev_per_angstrom": 0.045}, "structure_from_the_learned_potential": {"cubic_cell_side_angstrom": 13.322, "positions_angstrom": {"Ga": [[9.75, 4.29, 11.942], [10.44, 2.369, 2.005], [7.555, 10.017, 10.104], [4.725, 9.271, 4.314]], "Ge": [[4.769, 8.578, 12.049], [13.289, 5.774, 7.267], [12.101, 1.251, 12.129], [7.156, 4.39, 4.73], [3.237, 6.202, 5.849], [10.722, 8.809, 11.596], [1.899, 11.831, 5.721], [7.772, 1.886, 4.291], [6.79, 12.295, 12.464], [5.463, 13.1, 8.26], [2.579, 4.185, 0.172], [3.146, 0.257, 7.124], [3.428, 10.619, 11.269], [5.4, 4.444, 10.822], [3.846, 11.645, 1.655], [1.351, 1.143, 12.233], [0.485, 8.12, 4.617], [3.431, 3.656, 9.304], [11.544, 4.322, 8.861], [4.485, 7.33, 0.992], [10.66, 11.263, 11.477], [8.123, 2.706, 7.883]], "S": [[0.96, 5.798, 5.095], [3.781, 9.308, 2.237], [6.724, 9.837, 12.289], [5.866, 0.784, 4.942], [5.057, 3.944, 3.767], [9.078, 9.215, 1.483], [9.186, 10.342, 6.574], [11.332, 3.12, 13.311], [9.916, 7.409, 4.445], [11.432, 10.249, 3.838], [2.087, 10.089, 9.515], [11.82, 7.43, 1.474], [11.882, 0.906, 3.085], [1.562, 0.771, 8.738], [6.221, 10.998, 4.638], [2.936, 2.244, 5.958], [12.383, 11.618, 10.043], [13.004, 2.561, 6.124], [11.263, 5.479, 10.761], [6.04, 3.733, 6.891], [12.915, 8.32, 11.19], [10.613, 3.823, 3.823]], "Si": [[4.913, 2.598, 5.405], [10.035, 7.709, 0.288], [10.61, 8.582, 2.787], [13.073, 0.979, 7.63], [0.447, 10.237, 10.862], [7.13, 9.829, 6.122], [11.37, 2.076, 4.782], [10.606, 9.134, 5.486]], "Te": [[1.756, 12.389, 3.193], [11.221, 12.557, 0.277], [2.408, 6.074, 8.464], [5.176, 4.069, 0.082], [5.679, 10.301, 8.23], [1.652, 2.103, 1.38], [7.736, 3.027, 10.688], [8.411, 5.806, 0.263], [8.051, 1.403, 1.761], [6.406, 7.529, 5.393], [4.585, 13.034, 10.876], [8.605, 12.44, 10.287], [9.214, 8.099, 9.647], [2.668, 9.152, 5.998], [9.447, 4.964, 7.423], [11.284, 1.597, 9.399], [12.685, 12.117, 6.455], [12.466, 8.465, 7.092], [1.979, 6.508, 1.062], [5.57, 6.966, 10.108], [1.547, 11.18, 13.032], [9.53, 0.756, 5.942], [1.429, 3.755, 11.147]]}}, "structure_relaxed_by_dft": {"cubic_cell_side_angstrom": 13.322, "positions_angstrom": {"Ga": [[9.363, 4.223, 11.922], [10.347, 2.149, 2.032], [7.617, 9.795, 9.878], [5.102, 9.639, 4.179]], "Ge": [[4.99, 8.456, 12.141], [13.209, 5.456, 6.407], [12.223, 1.276, 12.202], [8.561, 4.4, 4.751], [3.405, 6.153, 5.424], [10.54, 8.624, 11.497], [2.129, 11.933, 5.739], [7.909, 1.972, 4.612], [6.98, 12.139, 12.39], [5.596, 13.062, 8.472], [2.267, 4.85, 0.256], [3.229, 0.148, 7.426], [3.353, 10.324, 11.448], [4.994, 4.584, 10.855], [3.595, 11.809, 1.475], [1.461, 1.632, 12.67], [0.645, 8.285, 4.312], [3.182, 3.404, 9.305], [11.646, 4.153, 8.698], [4.746, 7.303, 1.087], [10.651, 11.096, 11.335], [7.598, 2.57, 8.054]], "S": [[1.191, 6.003, 4.402], [4.687, 9.869, 1.977], [6.955, 9.739, 12.114], [5.89, 1.202, 5.237], [4.435, 4.327, 4.31], [8.854, 9.167, 1.567], [9.296, 10.108, 6.804], [10.922, 2.938, 13.242], [10.062, 7.353, 4.493], [11.207, 10.326, 3.864], [2.078, 9.668, 9.663], [11.725, 7.612, 1.447], [12.049, 0.886, 2.973], [1.52, 0.608, 8.917], [6.639, 11.304, 4.653], [2.952, 2.11, 6.322], [12.324, 11.291, 9.84], [13.009, 2.379, 6.197], [10.934, 5.143, 10.638], [5.756, 3.971, 7.488], [12.719, 8.064, 11.188], [10.709, 3.663, 3.918]], "Si": [[4.846, 2.948, 5.851], [9.887, 7.747, 0.315], [10.477, 8.628, 2.826], [13.115, 0.78, 7.697], [0.324, 9.945, 10.83], [7.305, 9.877, 6.031], [11.436, 1.785, 4.8], [10.715, 9.074, 5.55]], "Te": [[2.416, 13.048, 3.403], [11.177, 12.426, 0.12], [2.243, 5.622, 7.924], [4.855, 4.453, 0.164], [5.725, 10.305, 8.118], [1.094, 3.053, 1.635], [7.249, 3.025, 10.801], [8.363, 5.787, 0.413], [7.925, 1.365, 2.087], [6.539, 7.673, 5.169], [4.608, 12.704, 11.017], [8.638, 12.255, 10.116], [9.123, 7.746, 9.574], [2.907, 9.384, 5.71], [9.239, 4.647, 7.401], [11.298, 1.449, 9.435], [12.882, 11.971, 6.385], [12.736, 8.359, 6.902], [2.056, 7.355, 0.774], [5.228, 7.041, 9.988], [1.322, 11.11, 12.914], [9.64, 0.443, 5.896], [1.279, 3.992, 11.255]]}}, "run_times": ["a learned potential's quench at 0.5 K/ps in LAMMPS, 4 melts to a run, 4 runs (399 to 401 atoms): 7,504 to 7,634 s each on 4 vCPUs (AMD EPYC).", "a learned potential's quench of 6 small cells in LAMMPS (79 atoms): 294 s on 4 vCPUs (AMD EPYC).", "r²SCAN-D3 relaxation, 6 runs (79 to 82 atoms): 96 to 404 s each on 16 vCPUs (AMD EPYC, Intel Xeon).", "r²SCAN-D3 single point, 6 runs (79 to 82 atoms): 10 to 14 s each on 16 vCPUs (AMD EPYC).", "HSE06 single point, 6 runs (79 to 82 atoms): 30 to 36 s each on 16 vCPUs (AMD EPYC)."]}